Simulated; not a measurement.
{"formula": "Cs2Ce4Cu4S9", "space_group": "C2/m", "property": "magnetic ground state among collinear orders", "method": {"name": "r²SCAN", "program": "dft", "known_error": "On compounds of Ce, Yb and the actinides in our tests, it told rightly whether a magnet has a net moment or is an antiferromagnet in 29 of 41, and gave moments to 30 of 43 that have no magnetic order. Its competing phases and elements may have used any of our builds. Put on one zero, their energies agreed within 0.13 meV per atom in nine of ten, but about one magnetic run in fifty ended in another state."}, "notes": ["The moments are spins alone, and a site's is that within a sphere whose radius is about 0.4 of its atom's shortest bond.", "A label such as Ce1 counts that element's sites, in the structure's order.", "The polarisation is averaged over about 0.1 eV.", "r²SCAN leaves the 4f electron of trivalent Ce at the Fermi level, which can make an insulator a metal. A partly filled 4f shell has several states in r²SCAN, and a calculation can end in one that is up to 0.1 eV per atom above the lowest.", "r²SCAN can give a metal moments that are too large, or that the real one lacks, and can choose the wrong order.", "The moment on Ce is the spin alone, without the orbital moment, which opposes the spin and is usually larger."], "caution": "Some of these results are doubtful; see the notes after them.", "structure": {"cell": {"a": 14.3, "b": 4.082, "c": 16.884, "beta": 107.07}, "sites": [["Cs", "4i", 0.0301, 0, 0.7631], ["Ce", "4i", 0.228, 0, 0.6016], ["Ce", "4i", 0.3481, 0, 0.9485], ["Cu", "4i", 0.2275, 0, 0.2071], ["Cu", "4i", 0.4288, 0, 0.5362], ["S", "2a", 0, 0, 0], ["S", "4i", 0.1404, 0, 0.4289], ["S", "4i", 0.2944, 0, 0.0982], ["S", "4i", 0.3322, 0, 0.7751], ["S", "4i", 0.4033, 0, 0.3898]], "relaxed_in": "r²SCAN", "starting_structure": "a guess, made by putting other elements into a known structure and scaling its cell"}, "values": {"magnetic_order": "ferromagnetic", "kind_of_order_is_decided_in_this_method": false, "net_moment_μB_per_formula_unit": 4.0, "magnetisation_T": 0.099, "site_moments_μB": {"Ce1": 0.96, "Ce2": 1.01}, "spin_polarisation_at_fermi_level_percent": 99, "whole_band_gap_of_the_insulating_spin_eV": 1.13, "list_of_orders": [{"order": "parallel spins", "energy_meV_per_magnetic_atom": 0}, {"order": "spins opposed in none of the Ce1–Ce1 pairs at 4.06 Å, all at 4.20 Å, none of the Ce2–Ce2 pairs at 4.24 Å, none of the Ce1–Ce2 pairs at 5.59 Å and none of the Ce2–Ce2 pairs at 5.81 Å", "energy_meV_per_magnetic_atom": 0.1}, {"order": "spins opposed in none of the Ce1–Ce1 pairs at 4.06 Å, all at 4.20 Å, all of the Ce2–Ce2 pairs at 4.24 Å, all of the Ce1–Ce2 pairs at 5.59 Å and none of the Ce2–Ce2 pairs at 5.81 Å", "energy_meV_per_magnetic_atom": 0.2}, {"order": "spins opposed in all of the Ce1–Ce1 pairs at 4.06 Å, half at 4.20 Å, half of the Ce2–Ce2 pairs at 4.24 Å, all of the Ce1–Ce2 pairs at 5.59 Å and all of the Ce2–Ce2 pairs at 5.81 Å", "energy_meV_per_magnetic_atom": 2.0}]}, "ground_state": {"method": "r²SCAN", "program": "dft", "energy_above_hull_meV_per_atom": 35}, "notes_on_the_results": {"notes": ["By their coarse meshes of k-points, the list's energies can be several meV off.", "The magnetic order is undecided, since the lowest states are too close to rank with confidence. One of them has opposed spins and no net moment, and the values are for another. The pairs that S bridges at over 140° are Ce–S–Ce at 5.60 Å (155°) and 5.84 Å (180°).", "This is the lowest state found from 28 collinear starts. The list's distances and energies, per Ce, are from rougher runs with fewer k-points, on the structure relaxed from parallel spins. With the two compared states relaxed and with the full k-points, the best other state lies 0.1 meV per Ce higher. The list leaves out further states, from +0.2 up.", "It is a half-metal, with its gap in the minority spin.", "The ground state's bands, in r²SCAN, touch or overlap only slightly, and that functional can close a real gap."]}}